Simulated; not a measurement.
{"material": "I4/mmm Sr₃Ti₂O₇(001) on Pnma InSbS₃(001)", "family": "junctions of semiconductors and insulators", "design": {"substrate": "InSbS3", "film": "Sr3Ti2O7", "fit": 1}, "method": "One abrupt interface between two stoichiometric slabs in vacuum, at 0 K, with the film strained to the substrate. Indices are on the axes of each space group's standard setting. Each crystal was relaxed beforehand in r²SCAN+rVV10 in VASP. The learned potential PET-MAD ranked its faces and endings, and with D3 chose the arrangement, and but for magnetic metals and some other magnets set the film's thinning and inner displacements and each slab's far face, which DFT holds as they are. r²SCAN+rVV10 in our DFT code (PAW, 480 eV, dipole correction) relaxed up to 6 Å on each side of the interface, and the same atoms of each slab alone, for up to three pairs of endings. The values are those of the pair with the highest work of separation less the cost of its two cuts, which is the potential's less what the bare slabs gain in DFT. Band edges are those of the unstrained bulk crystals in HSE06, plus any spin–orbit shift from r²SCAN in VASP, lined up by the atoms' potentials in each slab's middle, and followed to the interface along any field there.", "check_against_measurements": {"summary": "The valence offsets were compared with published measurements on 103 pairs, whatever face was measured, and the conduction offsets on 40, many of them derived from measured gaps. They were 0.91 and 0.93 eV off (root mean square). Half of the valence offsets were within 0.38 eV, but 19 missed by over 1 eV, and the worst by 3.9 eV. Sorted afterwards, those with a face that is said to be made neutral by a partly filled plane, or with a warning of a field, did no better than predicting no change, and those with a gap of over 6 eV were about 1.2 eV off. The work and the dipole are unchecked. About a fifth of the library was added after this comparison: most of its magnets, ordered alloys and semimetals, every crystal of over 24 atoms, and those with Pr, Nd or a noble gas.", "properties": {"valence offset": {"bar": "missed, with a mean error in a change of 0.92 eV, against a bar of 0.35 and 1.76 for predicting no change", "least_change_taken_as_resolved": "0.95 eV"}, "conduction offset": {"bar": "missed, with a mean error in a change of 0.70 eV, against a bar of 0.35 and 1.42 for predicting no change", "least_change_taken_as_resolved": "0.95 eV"}}}, "known_limit": "Our DFT code often warns that a k-mesh, which is shifted off Γ, lacks the crystal's symmetry. For 107 bulk crystals with that warning, the HSE06 gaps were within 0.1 eV of VASP's. Its effect on the slabs is untested.", "warnings": ["Nothing tests how far the two crystals would react in time, or whether this interface could be grown. Other faces, endings or oxygen contents can give very different values."], "substrate": {"formula": "InSbS3", "space_group": "Pnma", "lattice_lengths_A": [9.315, 3.827, 13.332], "face": "(001)", "cells_in_the_ending": 1, "outer_planes_before_relaxing": "S, Sb at 0.8 Å, S at 1.2 Å, In at 2.2 Å", "on_the_relaxed_bare_face": "each element's outermost atom lies at a depth of 0.0 Å for S, 0.9 Å for Sb and 2.0 Å for In", "hse06_gap_eV": 2.15, "r2scan_rvv10_gap_without_spin_orbit_coupling_eV": 1.7, "spin_orbit_coupling_included": true, "bare_ionisation_energy_eV": 6.54, "bare_electron_affinity_eV": 4.39}, "film": {"formula": "Sr3Ti2O7", "space_group": "I4/mmm", "lattice_lengths_A": [3.896, 3.896, 20.329], "face": "(001)", "cells_in_the_ending": 1, "outer_planes_before_relaxing": "SrO, TiO₂ at 2.0 Å", "on_the_relaxed_bare_face": "each element's outermost atom lies at a depth of 0.0 Å for O, 0.2 Å for Sr and 2.0 Å for Ti", "note": "The lattice lengths are the unstrained crystal's, and the bare levels the strained film's.", "hse06_gap_eV": 3.45, "r2scan_rvv10_gap_without_spin_orbit_coupling_eV": 2.35, "spin_orbit_coupling_included": true, "bare_ionisation_energy_eV": 4.51, "bare_electron_affinity_eV": 1.06}, "fit": "5 cells of Sr₃Ti₂O₇(001) on 2 of InSbS₃(001), with [010] along [010], in 71.3 Å² and 180 atoms; the film is strained by −1.8% and −4.4% in the plane and +2.3% along its normal", "values": {"valence_offset_eV": 1.24, "conduction_offset_eV": 2.54, "work_of_separation_J_per_m2": 0.31, "shortest_distance_across_A": 2.99, "interface_dipole_eV": -0.79, "alignment": "staggered (type II), with the lower conduction edge in InSbS₃ and the higher valence edge in Sr₃Ti₂O₇"}, "standard_errors": {}, "definitions": {"valence_offset_eV": "The film's valence edge less the substrate's.", "conduction_offset_eV": "The film's conduction edge less the substrate's.", "work_of_separation_J_per_m2": "The energy to part the interface into two relaxed slabs, with the film still strained.", "shortest_distance_across_A": "The shortest distance between an atom of the substrate and one of the film.", "interface_dipole_eV": "How far joining raises the film's levels against the substrate's, from where a common vacuum level puts them."}, "search": ["the learned potential PET-MAD, with D3's dispersion, relaxed 32 placings, and has a work of separation of 0.56 J/m² for this one", "InSbS₃ ends, before relaxing and in one cell of its face, in S, Sb at 0.8 Å, S at 1.2 Å, In at 2.2 Å", "Sr₃Ti₂O₇ ends, before relaxing and in one cell of its face, in SrO, TiO₂ at 2.0 Å"], "other_endings": [], "bonding": "shortest distance across 2.99 Å (Sr–S, the film's atom first); contacts within 1.17 times their covalent radii and 0.7 Å of both atoms' shortest: Sr–S 2.8 per nm² at 2.99–3.05 Å", "structure": {"cell_A": [[3.827, 0.0, 0.0], [0.0, 18.63, 0.0], [0.0, 0.0, 53.76]], "symbols": "S Sb S In S S In S Sb S S Sb S In S S In S Sb S S Sb S In S S In S Sb S S Sb S In S S In S Sb S S Sb S In S S In S Sb S S Sb S In S S In S Sb S O Sr Ti O O Sr O O O Ti Sr O O Sr Ti O O Sr O O O Ti Sr O O Sr Ti O O Sr O O O Ti Sr O O Sr Ti O O Sr O O O Ti Sr O O Sr Ti O O Sr O O O Ti Sr O O Sr Ti O O Sr O O O Ti Sr O O Sr Ti O O Sr O O O Ti Sr O O Sr Ti O O Sr O O O Ti Sr O O Sr Ti O O Sr O O O Ti Sr O O Sr Ti O O Sr O O O Ti Sr O", "substrate_atoms": 60, "positions_from_the_learned_potential_A": [[2.87, 7.65, 7.0], [0.96, 9.11, 7.93], [0.96, 4.52, 8.12], [2.87, 5.96, 9.01], [2.87, 1.45, 9.57], [0.96, 7.77, 9.99], [0.96, 3.29, 10.35], [2.88, 4.71, 11.28], [2.87, 0.22, 11.75], [0.96, 1.77, 12.49], [0.96, 6.43, 13.65], [2.87, 4.9, 14.43], [2.87, 0.03, 14.84], [0.96, 7.91, 15.8], [0.96, 3.18, 16.18], [2.87, 6.14, 16.63], [2.87, 1.4, 17.0], [0.96, 9.28, 17.96], [0.96, 4.42, 18.37], [2.87, 2.89, 19.16], [2.87, 7.54, 20.31], [0.96, 9.12, 20.92], [0.96, 4.68, 21.59], [2.88, 6.08, 22.53], [2.87, 1.6, 22.76], [0.96, 7.96, 23.24], [0.97, 3.36, 23.76], [2.88, 4.79, 24.76], [2.87, 0.14, 24.73], [0.96, 1.62, 25.68], [2.87, 16.96, 7.0], [0.96, 18.43, 7.93], [0.96, 13.84, 8.12], [2.87, 15.28, 9.01], [2.87, 10.77, 9.57], [0.96, 17.09, 9.99], [0.96, 12.61, 10.35], [2.88, 14.03, 11.28], [2.87, 9.54, 11.75], [0.96, 11.09, 12.49], [0.96, 15.74, 13.65], [2.87, 14.21, 14.43], [2.87, 9.35, 14.84], [0.96, 17.23, 15.8], [0.96, 12.49, 16.18], [2.87, 15.45, 16.63], [2.87, 10.71, 17.0], [0.96, 18.6, 17.96], [0.96, 13.73, 18.37], [2.87, 12.2, 19.16], [2.87, 16.86, 20.31], [0.96, 18.44, 20.93], [0.96, 13.96, 21.56], [2.88, 15.37, 22.48], [2.87, 10.93, 22.77], [0.96, 17.25, 23.21], [0.97, 12.72, 23.79], [2.88, 14.17, 24.74], [2.87, 9.51, 24.75], [0.96, 10.97, 25.71], [0.86, 12.15, 46.76], [2.78, 14.01, 46.6], [0.86, 15.87, 44.81], [0.86, 14.01, 44.77], [2.77, 12.15, 44.78], [2.78, 14.01, 42.76], [0.86, 15.87, 42.77], [0.86, 14.01, 40.79], [2.78, 15.87, 40.79], [0.86, 15.87, 40.76], [2.78, 14.01, 38.92], [0.86, 15.87, 38.76], [2.78, 14.01, 36.41], [0.86, 15.87, 36.25], [2.78, 14.01, 34.41], [2.78, 12.15, 34.38], [0.86, 14.01, 34.39], [0.86, 15.87, 32.39], [2.78, 14.01, 32.43], [2.78, 15.87, 30.43], [0.86, 14.02, 30.41], [2.77, 14.01, 30.35], [0.86, 15.85, 28.5], [2.77, 14.02, 28.44], [0.86, 8.42, 46.76], [2.78, 10.28, 46.6], [0.86, 12.14, 44.81], [0.86, 10.28, 44.77], [2.77, 8.42, 44.78], [2.78, 10.28, 42.76], [0.86, 12.15, 42.77], [0.86, 10.28, 40.79], [2.78, 12.15, 40.79], [0.86, 12.15, 40.76], [2.78, 10.28, 38.92], [0.86, 12.15, 38.76], [2.78, 10.28, 36.41], [0.86, 12.15, 36.25], [2.78, 10.28, 34.41], [2.78, 8.42, 34.38], [0.86, 10.28, 34.39], [0.86, 12.15, 32.4], [2.78, 10.29, 32.43], [2.78, 12.14, 30.43], [0.87, 10.28, 30.42], [2.78, 10.28, 30.36], [0.86, 12.15, 28.53], [2.78, 10.24, 28.46], [0.86, 4.69, 46.76], [2.78, 6.56, 46.6], [0.86, 8.42, 44.81], [0.86, 6.56, 44.77], [2.77, 4.69, 44.78], [2.78, 6.56, 42.76], [0.86, 8.42, 42.77], [0.86, 6.56, 40.79], [2.78, 8.42, 40.79], [0.86, 8.42, 40.76], [2.78, 6.56, 38.92], [0.86, 8.42, 38.76], [2.78, 6.56, 36.41], [0.86, 8.42, 36.25], [2.78, 6.56, 34.41], [2.78, 4.7, 34.38], [0.86, 6.56, 34.39], [0.86, 8.41, 32.39], [2.78, 6.55, 32.42], [2.78, 8.42, 30.45], [0.86, 6.56, 30.36], [2.77, 6.55, 30.32], [0.86, 8.44, 28.54], [2.78, 6.58, 28.4], [0.86, 0.97, 46.76], [2.78, 2.83, 46.6], [0.86, 4.69, 44.81], [0.86, 2.83, 44.77], [2.77, 0.97, 44.78], [2.78, 2.83, 42.76], [0.86, 4.69, 42.77], [0.86, 2.83, 40.79], [2.78, 4.7, 40.79], [0.86, 4.7, 40.76], [2.78, 2.83, 38.92], [0.86, 4.7, 38.76], [2.78, 2.83, 36.41], [0.86, 4.7, 36.25], [2.78, 2.83, 34.41], [2.78, 0.97, 34.38], [0.86, 2.83, 34.39], [0.86, 4.7, 32.38], [2.78, 2.83, 32.43], [2.79, 4.7, 30.43], [0.86, 2.84, 30.42], [2.77, 2.85, 30.34], [0.85, 4.69, 28.42], [2.78, 2.87, 28.45], [0.86, 15.87, 46.76], [2.78, 17.74, 46.6], [0.86, 0.97, 44.81], [0.86, 17.73, 44.77], [2.77, 15.87, 44.78], [2.78, 17.74, 42.76], [0.86, 0.97, 42.77], [0.86, 17.74, 40.79], [2.78, 0.97, 40.79], [0.86, 0.97, 40.76], [2.78, 17.74, 38.92], [0.86, 0.97, 38.76], [2.78, 17.74, 36.41], [0.86, 0.97, 36.25], [2.78, 17.74, 34.41], [2.78, 15.87, 34.38], [0.86, 17.74, 34.39], [0.86, 0.98, 32.39], [2.78, 17.74, 32.42], [2.78, 0.97, 30.41], [0.86, 17.72, 30.39], [2.77, 17.73, 30.34], [0.85, 0.98, 28.58], [2.78, 17.71, 28.41]], "relaxed_positions_A": [[2.87, 7.65, 7.0], [0.96, 9.11, 7.93], [0.96, 4.52, 8.12], [2.87, 5.96, 9.01], [2.87, 1.45, 9.57], [0.96, 7.77, 9.99], [0.96, 3.29, 10.35], [2.88, 4.71, 11.28], [2.87, 0.22, 11.75], [0.96, 1.77, 12.49], [0.96, 6.43, 13.65], [2.87, 4.9, 14.43], [2.87, 0.03, 14.84], [0.96, 7.91, 15.8], [0.96, 3.18, 16.18], [2.87, 6.14, 16.63], [2.87, 1.4, 17.0], [0.96, 9.28, 17.96], [0.96, 4.42, 18.37], [2.87, 2.89, 19.16], [2.87, 7.54, 20.31], [0.96, 9.09, 21.07], [0.96, 4.64, 21.53], [2.87, 6.06, 22.49], [2.86, 1.52, 22.83], [0.95, 7.87, 23.28], [0.96, 3.34, 23.73], [2.87, 4.77, 24.7], [2.86, 0.17, 24.92], [0.95, 1.68, 25.75], [2.87, 16.96, 7.0], [0.96, 18.43, 7.93], [0.96, 13.84, 8.12], [2.87, 15.28, 9.01], [2.87, 10.77, 9.57], [0.96, 17.09, 9.99], [0.96, 12.61, 10.35], [2.88, 14.03, 11.28], [2.87, 9.54, 11.75], [0.96, 11.09, 12.49], [0.96, 15.74, 13.65], [2.87, 14.21, 14.43], [2.87, 9.35, 14.84], [0.96, 17.23, 15.8], [0.96, 12.49, 16.18], [2.87, 15.45, 16.63], [2.87, 10.71, 17.0], [0.96, 18.6, 17.96], [0.96, 13.73, 18.37], [2.87, 12.2, 19.16], [2.87, 16.86, 20.31], [0.96, 18.41, 21.06], [0.95, 13.94, 21.5], [2.87, 15.36, 22.45], [2.86, 10.85, 22.82], [0.95, 17.18, 23.25], [0.95, 12.7, 23.73], [2.87, 14.14, 24.67], [2.86, 9.58, 24.94], [0.95, 11.07, 25.74], [0.86, 12.14, 46.77], [2.78, 14.01, 46.61], [0.87, 15.87, 44.82], [0.86, 14.0, 44.77], [2.78, 12.14, 44.79], [2.78, 14.01, 42.77], [0.87, 15.87, 42.78], [0.87, 14.01, 40.8], [2.78, 15.87, 40.8], [0.87, 15.87, 40.77], [2.78, 14.01, 38.93], [0.87, 15.87, 38.77], [2.78, 14.01, 36.42], [0.87, 15.87, 36.26], [2.78, 14.01, 34.42], [2.78, 12.14, 34.39], [0.87, 14.01, 34.39], [0.87, 15.86, 32.41], [2.78, 14.01, 32.41], [2.78, 15.87, 30.39], [0.87, 14.01, 30.41], [2.78, 14.01, 30.36], [0.87, 15.87, 28.53], [2.78, 14.01, 28.43], [0.86, 8.42, 46.77], [2.78, 10.28, 46.61], [0.87, 12.14, 44.82], [0.86, 10.28, 44.77], [2.78, 8.42, 44.79], [2.78, 10.28, 42.77], [0.87, 12.14, 42.78], [0.87, 10.28, 40.8], [2.78, 12.14, 40.8], [0.87, 12.14, 40.77], [2.78, 10.28, 38.93], [0.87, 12.14, 38.77], [2.78, 10.28, 36.42], [0.87, 12.14, 36.26], [2.78, 10.28, 34.42], [2.78, 8.42, 34.39], [0.87, 10.28, 34.39], [0.87, 12.15, 32.42], [2.78, 10.29, 32.4], [2.78, 12.14, 30.4], [0.87, 10.28, 30.4], [2.78, 10.27, 30.39], [0.87, 12.15, 28.59], [2.79, 10.23, 28.39], [0.86, 4.69, 46.77], [2.78, 6.55, 46.61], [0.87, 8.41, 44.82], [0.86, 6.55, 44.77], [2.78, 4.69, 44.79], [2.78, 6.55, 42.77], [0.87, 8.42, 42.78], [0.87, 6.55, 40.8], [2.78, 8.42, 40.8], [0.87, 8.42, 40.77], [2.78, 6.55, 38.93], [0.87, 8.42, 38.77], [2.78, 6.55, 36.42], [0.87, 8.42, 36.26], [2.78, 6.55, 34.42], [2.78, 4.69, 34.39], [0.87, 6.55, 34.39], [0.87, 8.4, 32.42], [2.78, 6.56, 32.41], [2.78, 8.41, 30.43], [0.87, 6.55, 30.39], [2.78, 6.55, 30.36], [0.87, 8.41, 28.59], [2.78, 6.56, 28.41], [0.86, 0.96, 46.77], [2.78, 2.83, 46.61], [0.87, 4.69, 44.82], [0.86, 2.83, 44.77], [2.78, 0.96, 44.79], [2.78, 2.83, 42.77], [0.87, 4.69, 42.78], [0.87, 2.83, 40.8], [2.78, 4.69, 40.8], [0.87, 4.69, 40.77], [2.78, 2.83, 38.93], [0.87, 4.69, 38.77], [2.78, 2.83, 36.42], [0.87, 4.69, 36.26], [2.78, 2.83, 34.42], [2.78, 0.96, 34.39], [0.87, 2.83, 34.39], [0.87, 4.7, 32.42], [2.78, 2.82, 32.42], [2.78, 4.7, 30.43], [0.87, 2.83, 30.43], [2.78, 2.84, 30.38], [0.86, 4.68, 28.52], [2.78, 2.85, 28.45], [0.86, 15.87, 46.77], [2.78, 17.73, 46.61], [0.87, 0.96, 44.82], [0.86, 17.73, 44.77], [2.78, 15.87, 44.79], [2.78, 17.73, 42.77], [0.87, 0.96, 42.78], [0.87, 17.73, 40.8], [2.78, 0.96, 40.8], [0.87, 0.96, 40.77], [2.78, 17.73, 38.93], [0.87, 0.96, 38.77], [2.78, 17.73, 36.42], [0.87, 0.96, 36.26], [2.78, 17.73, 34.42], [2.78, 15.87, 34.39], [0.87, 17.73, 34.39], [0.87, 0.98, 32.42], [2.78, 17.72, 32.39], [2.78, 0.96, 30.42], [0.87, 17.72, 30.39], [2.78, 17.73, 30.39], [0.87, 0.97, 28.65], [2.78, 17.75, 28.36]], "largest_force_eV_per_A": 0.076}, "notes_on_the_results": {"warnings": ["In the slab of Sr₃Ti₂O₇, the elements' potentials have shifted from the bulk's by amounts that differ by 0.38 eV, and their mean places its edges."]}, "run_times": ["structure search with the learned potential PET-MAD and D3 (180 atoms): 433 s on 16 vCPUs (AMD EPYC).", "r²SCAN+rVV10 potentials and edges of a bulk crystal in our DFT code, 2 runs (12 to 20 atoms): 7 to 9 s each on 16 vCPUs (AMD EPYC, Intel Xeon).", "HSE06 band edges of a bulk crystal in our DFT code, 2 runs (12 to 20 atoms): 14 to 15 s each on 16 vCPUs (AMD EPYC).", "r²SCAN+rVV10 relaxation of a slab in our DFT code, 3 runs (60 to 180 atoms): 44 to 1,953 s each on 16 vCPUs (Intel Xeon).", "r²SCAN+rVV10 single point of a slab in our DFT code, 3 runs (60 to 180 atoms): 29 to 700 s each on 16 vCPUs (AMD EPYC, Intel Xeon)."]}